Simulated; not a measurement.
{"formula": "Pt2Cm2O7", "space_group": "Fd-3m", "property": "magnetic ground state among collinear orders", "method": {"name": "r²SCAN", "program": "dft", "known_error": "On compounds of Ce, Yb and the actinides in our tests, it told rightly whether a magnet has a net moment or is an antiferromagnet in 29 of 41, and gave moments to 30 of 43 that have no magnetic order."}, "notes": ["The moments are spins alone, and a site's is that within a sphere whose radius is about 0.4 of its atom's shortest bond.", "The values with spin–orbit coupling rest on a further run, with no atom moved and the spins started along c. All the others leave it out.", "Nearly all the compounds of Cm from which the hull is built are copies of like elements' compounds, so a missing competing phase is likelier than usual.", "The fillings of the 5f orbitals in these states weren't compared, so some of the difference between them may not be a coupling of the spins.", "The gap in r²SCAN is typically 20 to 30% too narrow, by our tests.", "With spin–orbit coupling a gap in r²SCAN is usually too narrow, so it needn't be nearer the real one than the gap without."], "caution": "Some of these results are doubtful; see the notes after them.", "values": {"magnetic_order": "antiferromagnetic", "kind_of_order_is_decided_in_this_method": true, "net_moment_μB_per_formula_unit": 0.0, "site_moments_μB": {"Cm": [6.27, -6.27]}, "with_spin_orbit": {"sizes_of_spin_moments_μB": {"Cm": 6.09}}, "without_it_on_the_same_k_points": {"sizes_of_spin_moments_μB": {"Cm": 6.27}}, "list_of_orders": [{"order": "spins opposed in 2/3 of the Cm–Cm pairs at 3.67 Å and 1/3 at 6.36 Å", "energy_meV_per_magnetic_atom": -21}, {"order": "the ground state's order (spins opposed in 2/3 of the Cm–Cm pairs at 3.67 Å and 2/3 at 6.36 Å)", "energy_meV_per_magnetic_atom": -21}, {"order": "spins opposed in half of the Cm–Cm pairs at 3.67 Å and half at 6.36 Å", "energy_meV_per_magnetic_atom": -15.9}, {"order": "spins opposed in 1/3 of the Cm–Cm pairs at 3.67 Å and 2/3 at 6.36 Å", "energy_meV_per_magnetic_atom": -11.0}, {"order": "parallel spins", "energy_meV_per_magnetic_atom": 0}]}, "structure": {"origin_choice": 2, "cell": {"a": 10.387}, "sites": [["Pt", "16c", 0, 0, 0], ["Cm", "16d", 0.5, 0.5, 0.5], ["O", "8b", 0.375, 0.375, 0.375], ["O", "48f", 0.335, 0.125, 0.125]], "relaxed_in": "r²SCAN", "starting_structure": "a guess, made by putting other elements into another crystal's structure, with its cell estimated from like compounds, by learned potentials and a fit to DFT's volumes"}, "ground_state": {"method": "r²SCAN", "program": "dft", "energy_above_hull_meV_per_atom": 0}, "notes_on_the_results": {"notes": ["By their coarse meshes of k-points, the list's energies can be several meV off.", "Spins are opposed in 2/3 of the Cm–Cm pairs at 3.67 Å. The spins form alternating (100) layers, 2.6 Å apart.", "This is the lowest state found from five collinear starts. The list's distances and energies, per Cm, are from rougher runs with fewer k-points, on the structure relaxed from parallel spins. With the full k-points, and relaxed only where that promised a gain, this state lies 21 meV per Cm below parallel spins. Relaxing this order promised next to no gain, so its structure is the one to which the parallel start relaxed. The order that is lowest in the list has no final run to set against this one, so the pattern of the opposed spins is in doubt."]}}